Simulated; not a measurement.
{"material": "P6₃/mmc ScTe(10-11) on Fm-3m MgO(100)", "family": "metals on semiconductors and insulators", "design": {"substrate": "MgO", "film": "ScTe", "fit": 1}, "method": "One abrupt interface between two stoichiometric slabs in vacuum, at 0 K, with the film strained to the substrate. Indices are on the axes of each space group's standard setting. Each crystal was relaxed beforehand in r²SCAN+rVV10 in VASP. The learned potential PET-MAD ranked its faces and endings, and with D3 chose the arrangement, and but for magnetic metals and some other magnets set the film's thinning and inner displacements and each slab's far face, which DFT holds as they are. r²SCAN+rVV10 in our DFT code (PAW, 480 eV, dipole correction) relaxed up to 6 Å on each side of the interface, and the same atoms of each slab alone, for up to three pairs of endings. The values are those of the pair with the highest work of separation less the cost of its two cuts, which is the potential's less what the bare slabs gain in DFT. Band edges are those of the unstrained bulk crystals in HSE06, plus any spin–orbit shift from r²SCAN in VASP, lined up by the atoms' potentials in each slab's middle, and followed to the interface along any field there.", "check_against_measurements": {"summary": "The barriers were compared with published measurements on 249 pairs, whatever face was measured and with a pair's two barriers related by its measured gap, and were 0.45 eV off for electrons and 0.53 for holes (root mean square), with the largest misses on wide gaps. Their differences between two substrates under one metal beat predicting none, though for electrons only narrowly without the gaps of over 5 eV, but those between two metals on one substrate didn't: they were 0.44 eV off against 0.38, though 70% of those measured at 0.2 eV or more had the right sign. The works were compared with those of 62 pairs, mostly from liquid drops on ceramics or glass and then raised by 28% (the median by which the solid metals' calculated surface energies exceed their liquids' measured surface tensions), and were 0.76 J/m² too high on average, most of all on nitrides, SiC and diamond, and their differences were worse than predicting none (1.04 against 0.54 J/m²). The dipole is unchecked. Where two metals' barriers were calculated to differ by 0.65 eV or more, the measured difference was typically a third of that, so a ranking of metals is the calculation's, and may not hold in real contacts. The 25 electron barriers that were calculated at 0.6 eV or less, with 1.5 eV or more for holes, were 0.5 eV too low on average. About a fifth of the library was added after this comparison: most of its magnets, ordered alloys and semimetals, every crystal of over 24 atoms, and those with Pr, Nd or a noble gas. Eleven electron barriers with those metals, seven of them Cr's, were then 0.77 eV off, or 0.43 without Cr on BN, which was 2.2 eV too low. Three more were stopped unfinished.", "properties": {"electron barrier": {"bar": "missed, with an error in a change of substrate of 0.63 eV, against a bar of 0.40 and 1.31 for predicting no change", "least_change_taken_as_resolved": "0.65 eV"}, "hole barrier": {"bar": "missed, with an error in a change of substrate of 0.80 eV, against a bar of 0.40 and 1.71 for predicting no change", "least_change_taken_as_resolved": "0.8 eV"}}, "failed": {"a barrier's change between two metals on one substrate": "an error of 0.44 eV, against a bar of 0.40 and 0.38 for predicting no change", "work of separation": "an error in a change of 1.04 J/m², against a bar of 0.45 and 0.54 for predicting no change"}}, "known_limit": "Against measurements of liquid metals on crystals with a gap, this method's works of separation did worse than predicting no change. They are those of ideal, clean faces, and can be many times the measured ones, above all on diamond, SiC and nitrides. Our DFT code often warns that a k-mesh, which is shifted off Γ, lacks the crystal's symmetry. For 107 bulk crystals with that warning, the HSE06 gaps were within 0.1 eV of VASP's. Its effect on the slabs is untested.", "warnings": ["Nothing tests how far the two crystals would react in time, or whether this interface could be grown. Other faces, endings or oxygen contents can give very different values."], "caution": "Some of these results are doubtful; see the notes after them.", "substrate": {"formula": "MgO", "space_group": "Fm-3m", "lattice_lengths_A": [4.185, 4.185, 4.185], "face": "(100)", "cells_in_the_ending": 1, "outer_planes_before_relaxing": "MgO, MgO at 2.1 Å", "on_the_relaxed_bare_face": "each element's outermost atom lies at a depth of 0.0 Å for O and 0.0 Å for Mg", "hse06_gap_eV": 6.69, "r2scan_rvv10_gap_without_spin_orbit_coupling_eV": 5.78, "spin_orbit_coupling_included": false, "bare_ionisation_energy_eV": 6.3, "bare_electron_affinity_eV": -0.39}, "film": {"formula": "ScTe", "space_group": "P6_3/mmc", "lattice_lengths_A": [4.122, 4.122, 13.718], "face": "(10-11)", "cells_in_the_ending": 1, "outer_planes_before_relaxing": "Te, Sc at 0.7 Å, ScTe at 1.4 Å, Sc at 1.6 Å (the cut goes through a plane of Te₂, and leaves it partly filled, with Te)", "on_the_relaxed_bare_face": "each element's outermost atom lies at a depth of 0.0 Å for Te and 0.9 Å for Sc", "note": "The lattice lengths are the unstrained crystal's, and the bare levels the strained film's.", "bare_work_function_eV": 3.55}, "fit": "1 cell of ScTe(10-11) on 7 of MgO(100), with [1-210] along [001], in 61.3 Å² and 158 atoms; the film is strained by +3.3% and +1.5% in the plane and −1.9% along its normal", "values": {"electron_barrier_eV": 1.86, "hole_barrier_eV": 4.84, "work_of_separation_J_per_m2": 0.61, "shortest_distance_across_A": 2.11, "interface_dipole_eV": 2.09}, "standard_errors": {}, "definitions": {"electron_barrier_eV": "The substrate's conduction edge less the Fermi level.", "hole_barrier_eV": "The Fermi level less the substrate's valence edge.", "work_of_separation_J_per_m2": "The energy to part the interface into two relaxed slabs, with the film still strained.", "shortest_distance_across_A": "The shortest distance between an atom of the substrate and one of the film.", "interface_dipole_eV": "How far joining raises the film's levels against the substrate's, from where a common vacuum level puts them."}, "search": ["the learned potential PET-MAD, with D3's dispersion, relaxed 32 placings of 2 pairs of endings, and has a work of separation of 0.53 J/m² for this one", "MgO ends, before relaxing and in one cell of its face, in MgO, MgO at 2.1 Å", "ScTe ends, before relaxing and in one cell of its face, in Te, Sc at 0.7 Å, ScTe at 1.4 Å, Sc at 1.6 Å (the cut goes through a plane of Te₂, and leaves it partly filled, with Te)"], "other_endings": ["in the same DFT with ScTe ending in Te₂, Sc at 1.0 Å, ScTe at 1.6 Å, Sc at 1.9 Å (the cut goes through a plane of Te₃, and leaves it partly filled, with Te₂), which ranks 0.37 J/m² behind: electron barrier 4.53 eV, hole barrier 2.16 eV, dipole −0.05 eV and work of separation 0.26 J/m², with a bare work function of 4.09 eV for ScTe and Te–Mg nearest across (its joined cell's furthest atom, of Sc, moved 0.37 Å)"], "bonding": "shortest distance across 2.11 Å (Sc–O, the film's atom first); contacts within 1.17 times their covalent radii and 0.7 Å of both atoms' shortest: Sc–O 4.9 per nm² at 2.11–2.39 Å, Te–Mg 1.6 per nm² at 3.21 Å", "structure": {"cell_A": [[2.959, 2.959, 0.0], [-11.836, 8.877, 0.0], [0.0, 0.0, 44.8]], "symbols": "Mg O Mg O Mg O Mg O Mg O Mg O Mg O Mg O Mg O Mg O Mg O Mg O Mg O Mg O Mg O Mg O Mg O Mg O Mg O Mg O Mg O Mg O Mg O Mg O Mg O Mg O Mg O Mg O Mg O Mg O Mg O Mg O Mg O Mg O Mg O Mg O Mg O Mg O Mg O Mg O Mg O Mg O Mg O Mg O Mg O Mg O Mg O Mg O Mg O Mg O Mg O Mg O Mg O Mg O Mg O Mg O Mg O Mg O Mg O Mg O Mg O Mg O Mg O Te Te Sc Sc Te Sc Sc Te Te Te Sc Sc Te Sc Sc Te Te Te Sc Sc Te Sc Sc Te Te Te Sc Sc Te Sc Sc Te", "substrate_atoms": 126, "positions_from_the_learned_potential_A": [[-8.88, 8.88, 6.58], [-7.4, 10.36, 6.56], [-7.4, 10.36, 8.66], [-8.88, 8.88, 8.68], [-8.88, 8.88, 10.76], [-7.4, 10.36, 10.78], [-7.4, 10.36, 12.86], [2.96, 2.96, 12.86], [-8.88, 8.88, 14.95], [-7.4, 10.36, 14.95], [-7.4, 10.36, 17.04], [-5.92, 8.88, 17.04], [-8.86, 8.86, 19.16], [-7.39, 10.35, 19.17], [-7.4, 10.36, 21.31], [-8.84, 8.84, 21.32], [-8.98, 8.98, 23.49], [-7.49, 10.45, 23.56], [-5.92, 5.92, 6.58], [-4.44, 7.4, 6.56], [-4.44, 7.4, 8.66], [-5.92, 5.92, 8.68], [-5.92, 5.92, 10.76], [-4.44, 7.4, 10.78], [-4.44, 7.4, 12.86], [-5.92, 8.88, 12.86], [-5.92, 5.92, 14.95], [-4.44, 7.4, 14.95], [-4.44, 7.4, 17.04], [-2.96, 5.92, 17.04], [-5.92, 5.93, 19.15], [-4.45, 7.42, 19.15], [-4.43, 7.4, 21.27], [-5.93, 5.93, 21.25], [-5.82, 5.82, 23.33], [-4.37, 7.33, 23.34], [-5.92, 8.88, 6.58], [-7.4, 7.4, 6.56], [-7.4, 7.4, 8.66], [-5.92, 8.88, 8.68], [-5.92, 8.88, 10.76], [-7.4, 7.4, 10.78], [-7.4, 7.4, 12.86], [-8.88, 8.88, 12.86], [-5.92, 8.88, 14.95], [-7.4, 7.4, 14.95], [-7.4, 7.4, 17.04], [-5.92, 5.92, 17.04], [-5.92, 8.88, 19.16], [-7.4, 7.4, 19.17], [-7.39, 7.39, 21.29], [-5.93, 8.89, 21.37], [-5.84, 8.81, 23.59], [-7.26, 7.27, 23.7], [-2.96, 2.96, 6.58], [-1.48, 4.44, 6.56], [-1.48, 4.44, 8.66], [-2.96, 2.96, 8.68], [-2.96, 2.96, 10.76], [-1.48, 4.44, 10.78], [-1.48, 4.44, 12.86], [-2.96, 5.92, 12.86], [-2.96, 2.96, 14.95], [-1.48, 4.44, 14.95], [-1.48, 4.44, 17.04], [-0.0, 2.96, 17.04], [-2.96, 2.97, 19.11], [-1.48, 4.44, 19.11], [-1.48, 4.44, 21.18], [-2.94, 2.94, 21.18], [-2.98, 2.98, 23.28], [-1.46, 4.43, 23.18], [-2.96, 5.92, 6.58], [-4.44, 4.44, 6.56], [-4.44, 4.44, 8.66], [-2.96, 5.92, 8.68], [-2.96, 5.92, 10.76], [-4.44, 4.44, 10.78], [-4.44, 4.44, 12.86], [-5.92, 5.92, 12.86], [-2.96, 5.92, 14.95], [-4.44, 4.44, 14.95], [-4.44, 4.44, 17.04], [-2.96, 2.96, 17.04], [-2.97, 5.93, 19.13], [-4.45, 4.45, 19.13], [-4.43, 4.43, 21.21], [-2.96, 5.92, 21.19], [-2.91, 5.88, 23.35], [-4.4, 4.4, 23.3], [2.96, 2.96, 6.58], [1.48, 1.48, 6.56], [1.48, 1.48, 8.66], [2.96, 2.96, 8.68], [2.96, 2.96, 10.76], [1.48, 1.48, 10.78], [1.48, 1.48, 12.86], [-0.0, 2.96, 12.86], [0.0, 0.0, 14.95], [1.48, 1.48, 14.95], [1.48, 1.48, 17.04], [-8.88, 8.88, 17.04], [-8.86, 11.82, 19.13], [-10.34, 10.34, 19.12], [1.48, 1.48, 21.17], [-0.01, 0.01, 21.2], [-0.07, 0.07, 23.32], [1.43, 1.53, 23.09], [-0.0, 2.96, 6.58], [-1.48, 1.48, 6.56], [-1.48, 1.48, 8.66], [-0.0, 2.96, 8.68], [-0.0, 2.96, 10.76], [-1.48, 1.48, 10.78], [-1.48, 1.48, 12.86], [-2.96, 2.96, 12.86], [0.0, 2.96, 14.95], [-1.48, 1.48, 14.95], [-1.48, 1.48, 17.04], [2.96, 2.96, 17.04], [-0.0, 2.96, 19.11], [-1.48, 1.48, 19.1], [-1.48, 1.49, 21.14], [-0.01, 2.97, 21.19], [-0.01, 2.98, 23.32], [-1.53, 1.54, 23.6], [-0.25, 0.24, 38.24], [-7.82, 7.81, 37.93], [-5.01, 7.96, 37.0], [0.47, 2.49, 36.63], [-5.01, 5.0, 36.77], [-7.45, 10.4, 36.5], [-2.29, 5.24, 35.68], [-2.26, 2.25, 35.3], [-9.87, 9.87, 34.83], [-5.81, 8.75, 34.46], [-5.78, 5.77, 33.97], [-0.56, 0.56, 33.33], [-2.98, 5.92, 33.11], [-8.33, 8.32, 33.0], [-3.06, 3.03, 32.48], [-0.11, 3.06, 31.81], [-7.81, 10.77, 31.49], [-6.64, 6.64, 31.17], [-3.69, 6.67, 30.49], [-10.3, 10.3, 30.08], [-3.83, 3.84, 29.86], [-6.11, 9.07, 29.58], [-1.01, 3.98, 29.17], [-1.06, 1.07, 28.69], [-8.61, 8.61, 28.15], [-4.51, 7.47, 27.51], [-4.49, 4.49, 27.27], [-7.51, 10.47, 25.92], [-1.65, 4.61, 26.35], [-7.25, 7.25, 25.89], [-1.58, 1.59, 25.96], [1.3, 1.67, 25.96]], "relaxed_positions_A": [[-8.88, 8.88, 6.58], [-7.4, 10.36, 6.56], [-7.4, 10.36, 8.66], [-8.88, 8.88, 8.68], [-8.88, 8.88, 10.76], [-7.4, 10.36, 10.78], [-7.4, 10.36, 12.86], [2.96, 2.96, 12.86], [-8.88, 8.88, 14.95], [-7.4, 10.36, 14.95], [-7.4, 10.36, 17.04], [-5.92, 8.88, 17.04], [-8.86, 8.86, 19.17], [-7.39, 10.35, 19.18], [-7.4, 10.36, 21.32], [-8.84, 8.84, 21.35], [-8.99, 8.99, 23.5], [-7.49, 10.45, 23.6], [-5.92, 5.92, 6.58], [-4.44, 7.4, 6.56], [-4.44, 7.4, 8.66], [-5.92, 5.92, 8.68], [-5.92, 5.92, 10.76], [-4.44, 7.4, 10.78], [-4.44, 7.4, 12.86], [-5.92, 8.88, 12.86], [-5.92, 5.92, 14.95], [-4.44, 7.4, 14.95], [-4.44, 7.4, 17.04], [-2.96, 5.92, 17.04], [-5.92, 5.92, 19.16], [-4.46, 7.42, 19.16], [-4.43, 7.39, 21.29], [-5.93, 5.93, 21.27], [-5.81, 5.81, 23.36], [-4.38, 7.34, 23.35], [-5.92, 8.88, 6.58], [-7.4, 7.4, 6.56], [-7.4, 7.4, 8.66], [-5.92, 8.88, 8.68], [-5.92, 8.88, 10.76], [-7.4, 7.4, 10.78], [-7.4, 7.4, 12.86], [-8.88, 8.88, 12.86], [-5.92, 8.88, 14.95], [-7.4, 7.4, 14.95], [-7.4, 7.4, 17.04], [-5.92, 5.92, 17.04], [-5.92, 8.88, 19.17], [-7.4, 7.4, 19.18], [-7.39, 7.39, 21.31], [-5.93, 8.89, 21.4], [-5.85, 8.81, 23.57], [-7.27, 7.27, 23.74], [-2.96, 2.96, 6.58], [-1.48, 4.44, 6.56], [-1.48, 4.44, 8.66], [-2.96, 2.96, 8.68], [-2.96, 2.96, 10.76], [-1.48, 4.44, 10.78], [-1.48, 4.44, 12.86], [-2.96, 5.92, 12.86], [-2.96, 2.96, 14.95], [-1.48, 4.44, 14.95], [-1.48, 4.44, 17.04], [0.0, 2.96, 17.04], [-2.97, 2.97, 19.12], [-1.48, 4.44, 19.11], [-1.49, 4.45, 21.2], [-2.95, 2.95, 21.19], [-2.99, 2.99, 23.31], [-1.47, 4.43, 23.2], [-2.96, 5.92, 6.58], [-4.44, 4.44, 6.56], [-4.44, 4.44, 8.66], [-2.96, 5.92, 8.68], [-2.96, 5.92, 10.76], [-4.44, 4.44, 10.78], [-4.44, 4.44, 12.86], [-5.92, 5.92, 12.86], [-2.96, 5.92, 14.95], [-4.44, 4.44, 14.95], [-4.44, 4.44, 17.04], [-2.96, 2.96, 17.04], [-2.97, 5.93, 19.14], [-4.45, 4.45, 19.13], [-4.43, 4.43, 21.23], [-2.96, 5.92, 21.2], [-2.92, 5.88, 23.36], [-4.41, 4.41, 23.32], [2.96, 2.96, 6.58], [1.48, 1.48, 6.56], [1.48, 1.48, 8.66], [2.96, 2.96, 8.68], [2.96, 2.96, 10.76], [1.48, 1.48, 10.78], [1.48, 1.48, 12.86], [0.0, 2.96, 12.86], [0.0, 0.0, 14.95], [1.48, 1.48, 14.95], [1.48, 1.48, 17.04], [-8.88, 8.88, 17.04], [-8.87, 11.83, 19.13], [-10.34, 10.34, 19.13], [1.47, 1.49, 21.18], [-0.01, 0.01, 21.21], [-0.08, 0.08, 23.32], [1.42, 1.54, 23.1], [-0.0, 2.96, 6.58], [-1.48, 1.48, 6.56], [-1.48, 1.48, 8.66], [-0.0, 2.96, 8.68], [-0.0, 2.96, 10.76], [-1.48, 1.48, 10.78], [-1.48, 1.48, 12.86], [-2.96, 2.96, 12.86], [0.0, 2.96, 14.95], [-1.48, 1.48, 14.95], [-1.48, 1.48, 17.04], [2.96, 2.96, 17.04], [-0.01, 2.97, 19.12], [-1.47, 1.47, 19.12], [-1.49, 1.49, 21.18], [-0.01, 2.97, 21.2], [-0.03, 2.99, 23.34], [-1.53, 1.54, 23.59], [-0.23, 0.22, 38.29], [-7.8, 7.79, 37.98], [-4.99, 7.93, 37.05], [0.49, 2.46, 36.68], [-4.99, 4.98, 36.83], [-7.43, 10.38, 36.55], [-2.27, 5.22, 35.73], [-2.24, 2.23, 35.35], [-9.85, 9.84, 34.88], [-5.79, 8.73, 34.51], [-5.76, 5.74, 34.03], [-0.54, 0.54, 33.39], [-2.95, 5.9, 33.16], [-8.31, 8.3, 33.05], [-3.03, 3.01, 32.53], [-0.09, 3.04, 31.86], [-7.79, 10.75, 31.54], [-6.62, 6.62, 31.22], [-3.67, 6.65, 30.55], [-10.27, 10.27, 30.16], [-3.8, 3.81, 29.89], [-6.1, 9.06, 29.61], [-0.97, 3.94, 29.2], [-1.02, 1.02, 28.74], [-8.6, 8.61, 28.16], [-4.49, 7.45, 27.6], [-4.46, 4.46, 27.26], [-7.53, 10.49, 25.86], [-1.62, 4.59, 26.36], [-7.24, 7.24, 25.85], [-1.56, 1.56, 25.98], [1.3, 1.66, 25.94]], "largest_force_eV_per_A": 0.024}, "notes_on_the_results": {"warnings": ["The slab of MgO carries a field, by which its levels are put 0.19 eV lower at the interface than in its middle. The values are less sure for that."]}, "run_times": ["structure search with the learned potential PET-MAD and D3 (158 atoms): 232 s on 16 vCPUs (AMD EPYC).", "r²SCAN+rVV10 potentials and edges of a bulk crystal in our DFT code (2 atoms): 6 s on 16 vCPUs (Intel Xeon).", "HSE06 band edges of a bulk crystal in our DFT code (2 atoms): 4 s on 16 vCPUs (AMD EPYC).", "r²SCAN+rVV10 relaxation of a slab in our DFT code, 5 runs (32 to 158 atoms): 70 to 662 s each on 16 vCPUs (AMD EPYC, Intel Xeon).", "r²SCAN+rVV10 single point of a slab in our DFT code, 5 runs (32 to 158 atoms): 27 to 318 s each on 16 vCPUs (AMD EPYC, Intel Xeon)."]}